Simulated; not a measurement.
{"formula": "La4ScTe7", "space_group": "Cm", "property": "plasma frequency and Fermi velocity", "method": {"name": "r²SCAN+rVV10", "program": "The DFT code and BoltzTraP2 26.3.1", "known_error": "In our tests on 28 metals, its plasma frequencies missed the measured ones by 13% in the median and were mostly too high, most of all in the magnets Fe and FeSn, at 1.7 and 2.6 times the measured."}, "notes": ["BoltzTraP2 interpolated the bands from 414 irreducible k-points. The sums over the Fermi surface are at 300 K, without spin–orbit coupling. The plasma frequency is Drude's, unscreened. All electrons are taken to have one mean free path λ, which isn't calculated. Correlations that make electrons heavier are left out."], "values": {"plasma_frequency_eV": 1.58, "rms_fermi_velocity_1e5_m_per_s": 4.25, "resistivity_times_mean_free_path_1e-16_ohm_m2": 86.0, "lowest_plasma_frequency_eV": 0.65, "highest_plasma_frequency_eV": 2.46, "resistivity_times_mean_free_path_along_best_axis_1e-16_ohm_m2": 37.1, "resistivity_times_mean_free_path_along_worst_axis_1e-16_ohm_m2": 450}, "structure": {"cell": {"a": 14.734, "b": 4.395, "c": 13.106, "beta": 104.93}, "sites": [["La", "2a", 0, 0, 0], ["La", "2a", 0.0993, 0, 0.4521], ["La", "2a", 0.3058, 0, 0.2199], ["La", "2a", 0.6996, 0, 0.8188], ["Sc", "2a", 0.8715, 0, 0.5799], ["Te", "2a", 0.0298, 0, 0.7682], ["Te", "2a", 0.2714, 0, 0.6625], ["Te", "2a", 0.3375, 0, 0.9653], ["Te", "2a", 0.4564, 0, 0.4891], ["Te", "2a", 0.6617, 0, 0.0655], ["Te", "2a", 0.728, 0, 0.3739], ["Te", "2a", 0.9646, 0, 0.2258]], "relaxed_in": "r²SCAN+rVV10", "starting_structure": "a guess, made by putting other elements into a known structure and scaling its cell"}, "ground_state": {"method": "r²SCAN+rVV10", "program": "dft", "energy_above_hull_meV_per_atom": 46, "magnetic_order": "none"}, "notes_on_the_results": {"notes": ["The plasma frequency is 2.46 eV along b, 1.03 at 9° from a and 0.65 at 9° from the normal to the ab plane, with a root mean square of 1.58. On their own k-mesh, these sums have 0.18 states per eV and atom at the Fermi level.", "The resistivity times λ is 37.1 × 10⁻¹⁶ Ω m² along b, 175 at 6° from a and 450 at 6° from the normal to the ab plane, with a harmonic mean of 86.0.", "The remaining notes are on the crystal's structure and ground state.", "The ground state's Fermi level lies about 0.8 eV above a gap of about 0.4 eV, with 1 electron between them for every 12 atoms."]}, "run_times": {"this_property": ["r²SCAN+rVV10 single point with band energies, 5 runs (12 atoms, 120 k-points): from 24 s (bands at 64 k-points) to 93 s (bands at 320 k-points) on 16 vCPUs (AMD EPYC), summing to 4.8 min.", "BoltzTraP2, band interpolation and Boltzmann transport, 3 runs (12 atoms, 3 bands): from 2 s (64 irreducible k-points) to 2 s (414 irreducible k-points) on 4 vCPUs (Intel Xeon), summing to 6 s.", "Together these used 78 vCPU-minutes."]}}